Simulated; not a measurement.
{"material": "C2/c ZrMo₂O₈(001) on P31c Si₃N₄(10-10)", "family": "junctions of semiconductors and insulators", "design": {"substrate": "Si3N4 P31c", "film": "ZrMo2O8", "fit": 1}, "method": "One abrupt interface between two stoichiometric slabs in vacuum, at 0 K, with the film strained to the substrate. Indices are on the axes of each space group's standard setting. Each crystal was relaxed beforehand in r²SCAN+rVV10 in VASP. The learned potential PET-MAD ranked its faces and endings, and with D3 chose the arrangement, and but for magnetic metals and some other magnets set the film's thinning and inner displacements and each slab's far face, which DFT holds as they are. r²SCAN+rVV10 in our DFT code (PAW, 480 eV, dipole correction) relaxed up to 6 Å on each side of the interface, and the same atoms of each slab alone, for up to three pairs of endings. The values are those of the pair with the highest work of separation less the cost of its two cuts, which is the potential's less what the bare slabs gain in DFT. Band edges are those of the unstrained bulk crystals in HSE06, plus any spin–orbit shift from r²SCAN in VASP, lined up by the atoms' potentials in each slab's middle, and followed to the interface along any field there.", "check_against_measurements": {"summary": "The valence offsets were compared with published measurements on 103 pairs, whatever face was measured, and the conduction offsets on 40, many of them derived from measured gaps. They were 0.91 and 0.93 eV off (root mean square). Half of the valence offsets were within 0.38 eV, but 19 missed by over 1 eV, and the worst by 3.9 eV. Sorted afterwards, those with a face that is said to be made neutral by a partly filled plane, or with a warning of a field, did no better than predicting no change, and those with a gap of over 6 eV were about 1.2 eV off. The work and the dipole are unchecked. About a fifth of the library was added after this comparison: most of its magnets, ordered alloys and semimetals, every crystal of over 24 atoms, and those with Pr, Nd or a noble gas.", "properties": {"valence offset": {"bar": "missed, with a mean error in a change of 0.92 eV, against a bar of 0.35 and 1.76 for predicting no change", "least_change_taken_as_resolved": "0.95 eV"}, "conduction offset": {"bar": "missed, with a mean error in a change of 0.70 eV, against a bar of 0.35 and 1.42 for predicting no change", "least_change_taken_as_resolved": "0.95 eV"}}}, "warnings": ["Only those faces of Si₃N₄ that have small cells were tried, so it may have one of lower energy.", "Nothing tests how far the two crystals would react in time, or whether this interface could be grown. Other faces, endings or oxygen contents can give very different values."], "caution": "Some of these results are doubtful; see the notes after them.", "substrate": {"formula": "Si3N4", "space_group": "P31c", "lattice_lengths_A": [7.744, 7.744, 5.614], "face": "(10-10)", "cells_in_the_ending": 1, "outer_planes_before_relaxing": "Si, SiN at 0.7 Å, N₄ at 1.2 Å, Si at 1.7 Å (the cut goes through a plane of Si₂, and leaves it partly filled, with Si)", "on_the_relaxed_bare_face": "each element's outermost atom lies at a depth of 0.0 Å for Si and 0.1 Å for N", "hse06_gap_eV": 6.14, "r2scan_rvv10_gap_without_spin_orbit_coupling_eV": 5.31, "spin_orbit_coupling_included": false, "bare_ionisation_energy_eV": 6.66, "bare_electron_affinity_eV": 0.52}, "film": {"formula": "ZrMo2O8", "space_group": "C2/c", "lattice_lengths_A": [11.479, 7.852, 7.46], "face": "(001)", "cells_in_the_ending": 1, "outer_planes_before_relaxing": "O₂, O₂ at 0.8 Å, ZrMo₂ at 1.2 Å, O₂ at 1.6 Å", "on_the_relaxed_bare_face": "each element's outermost atom lies at a depth of 0.0 Å for O, 1.2 Å for Zr and 1.3 Å for Mo", "note": "The lattice lengths are the unstrained crystal's, and the bare levels the strained film's.", "hse06_gap_eV": 4.33, "r2scan_rvv10_gap_without_spin_orbit_coupling_eV": 3.3, "spin_orbit_coupling_included": true, "bare_ionisation_energy_eV": 9.05, "bare_electron_affinity_eV": 4.72}, "fit": "2 cells of ZrMo₂O₈(001) on 2 of Si₃N₄(10-10), with [010] along [1-210], in 86.9 Å² and 300 atoms; the film is strained by −1.4% and −2.2% in the plane and +1.5% along its normal", "values": {"valence_offset_eV": -2.79, "conduction_offset_eV": -4.61, "work_of_separation_J_per_m2": 1.28, "shortest_distance_across_A": 1.65, "interface_dipole_eV": -0.41, "alignment": "staggered (type II), with the lower conduction edge in ZrMo₂O₈ and the higher valence edge in Si₃N₄"}, "standard_errors": {}, "definitions": {"valence_offset_eV": "The film's valence edge less the substrate's.", "conduction_offset_eV": "The film's conduction edge less the substrate's.", "work_of_separation_J_per_m2": "The energy to part the interface into two relaxed slabs, with the film still strained.", "shortest_distance_across_A": "The shortest distance between an atom of the substrate and one of the film.", "interface_dipole_eV": "How far joining raises the film's levels against the substrate's, from where a common vacuum level puts them."}, "search": ["the learned potential PET-MAD, with D3's dispersion, relaxed 64 placings of 2 pairs of endings, and has a work of separation of 1.53 J/m² for this one", "Si₃N₄ ends, before relaxing and in one cell of its face, in Si, SiN at 0.7 Å, N₄ at 1.2 Å, Si at 1.7 Å (the cut goes through a plane of Si₂, and leaves it partly filled, with Si)", "ZrMo₂O₈ ends, before relaxing and in one cell of its face, in O₂, O₂ at 0.8 Å, ZrMo₂ at 1.2 Å, O₂ at 1.6 Å"], "other_endings": ["in the same DFT with Si₃N₄ ending in N₂, Si₂N at 0.5 Å, Si at 1.1 Å, Si at 1.7 Å (the cut goes through a plane of N₄, and leaves it partly filled, with N₂), which ranks 0.08 J/m² behind: valence offset −2.22 eV, conduction offset −4.04 eV, dipole −1.61 eV and work of separation 1.43 J/m², with a bare ionisation energy of 8.43 eV for Si₃N₄ and O–Si nearest across (its joined cell's furthest atom, of N, moved 1.54 Å; less sure, for a rearranged joined cell, a rearranged bare slab and the start of a reaction or of mixing)"], "bonding": "shortest distance across 1.65 Å (O–Si, the film's atom first); contacts within 1.17 times their covalent radii and 0.7 Å of both atoms' shortest: O–Si 3.5 per nm² at 1.65–1.69 Å, Zr–N 2.3 per nm² at 2.14–2.68 Å", "structure": {"cell_A": [[0.0, 7.744, 0.0], [-11.227, 0.0, 0.0], [0.0, 0.0, 51.84]], "symbols": "Si Si N N N N N Si Si Si Si N N N N N N Si Si Si Si N N N N N Si Si Si Si N N N N N Si Si Si Si N N N N N N Si Si Si Si N N N N N Si Si Si Si N N N N N Si Si Si Si N N N N N N Si Si Si Si N N N N N Si Si Si Si N N N N N Si Si Si Si N N N N N N Si Si Si Si N N N N N Si Si Si Si N N N N N Si Si Si Si N N N N N N Si Si Si Si N N N N N Si Si Si Si N N N N N Si Si Si Si N N N N N N Si Si Si Si N N N N N Si Si O O O O Mo Zr Mo O O O O O O O O Mo Zr Mo O O O O O O O O Mo Zr Mo O O O O O O O O Mo Zr Mo O O O O O O O O Mo Zr Mo O O O O O O O O Mo Zr Mo O O O O O O O O Mo Zr Mo O O O O O O O O Mo Zr Mo O O O O O O O O Mo Zr Mo O O O O O O O O Mo Zr Mo O O O O O O O O Mo Zr Mo O O O O O O O O Mo Zr Mo O O O O", "substrate_atoms": 168, "positions_from_the_learned_potential_A": [[-0.04, 0.75, 6.55], [-2.97, 2.34, 7.17], [-4.02, 1.05, 6.69], [-1.34, 1.63, 7.02], [-3.43, 3.83, 6.82], [-5.53, 6.88, 7.04], [-2.66, 6.31, 7.4], [-3.93, 7.31, 7.65], [-1.16, 6.42, 8.16], [-1.21, 1.58, 8.84], [-2.96, 4.72, 8.14], [-1.27, 4.86, 8.83], [-2.72, 2.3, 8.99], [-4.03, 7.73, 9.32], [-1.15, 7.7, 9.33], [-5.45, 2.43, 9.33], [-4.15, 4.97, 9.45], [-0.03, 4.11, 9.76], [-4.01, 1.61, 9.85], [-4.0, 6.41, 10.4], [-1.17, 7.4, 11.0], [-5.39, 6.51, 11.42], [-2.6, 6.5, 11.4], [-0.32, 3.87, 11.5], [-4.08, 1.69, 11.57], [-1.28, 1.16, 11.88], [-0.0, 2.3, 12.15], [-0.0, 5.22, 12.53], [-2.81, 1.35, 12.7], [-2.81, 6.17, 13.08], [-4.08, 5.03, 13.35], [-1.28, 5.56, 13.66], [-3.12, 7.74, 13.73], [-5.4, 2.66, 13.83], [-2.59, 2.63, 13.85], [-3.97, 3.56, 14.27], [-1.17, 2.56, 14.85], [-1.17, 5.5, 15.39], [-2.81, 0.22, 15.42], [-1.28, 1.03, 15.66], [-2.59, 6.32, 15.95], [-3.97, 3.87, 15.97], [-1.16, 3.87, 15.97], [-5.4, 6.32, 15.99], [-4.08, 1.03, 16.27], [-0.0, 0.22, 16.52], [-3.97, 5.5, 16.55], [-3.97, 2.56, 17.09], [-1.17, 3.56, 17.67], [-5.4, 2.63, 18.08], [-2.59, 2.66, 18.1], [-0.32, 0.0, 18.2], [-4.08, 5.56, 18.28], [-1.28, 5.03, 18.58], [-0.0, 6.17, 18.85], [-0.0, 1.35, 19.24], [-2.81, 5.22, 19.4], [-2.81, 2.3, 19.79], [-4.08, 1.16, 20.06], [-1.28, 1.68, 20.34], [-3.14, 3.88, 20.44], [-5.39, 6.5, 20.53], [-2.58, 6.5, 20.54], [-3.97, 7.41, 20.94], [-1.16, 6.43, 21.57], [-1.17, 1.62, 22.08], [-2.82, 4.1, 22.15], [-1.29, 4.91, 22.38], [-2.61, 2.44, 22.59], [-3.97, 7.74, 22.6], [-1.18, 0.0, 22.68], [-5.54, 2.39, 23.02], [-4.02, 4.86, 23.12], [-0.02, 4.12, 23.32], [-3.99, 1.62, 23.15], [-3.94, 6.46, 23.79], [-1.09, 7.31, 24.39], [-5.5, 6.28, 24.44], [-2.73, 6.93, 24.91], [-0.48, 3.69, 24.86], [-4.1, 1.66, 24.89], [-1.17, 1.01, 25.49], [-11.19, 2.28, 25.54], [-2.89, 0.76, 25.61], [-5.66, 0.75, 6.55], [-8.59, 2.34, 7.17], [-9.63, 1.05, 6.69], [-6.95, 1.63, 7.02], [-9.04, 3.83, 6.82], [-11.15, 6.88, 7.04], [-8.28, 6.31, 7.4], [-9.55, 7.31, 7.65], [-6.77, 6.42, 8.16], [-6.82, 1.58, 8.84], [-8.57, 4.72, 8.14], [-6.88, 4.86, 8.83], [-8.33, 2.3, 8.99], [-9.64, 7.73, 9.32], [-6.77, 7.7, 9.33], [-11.06, 2.43, 9.33], [-9.76, 4.97, 9.45], [-5.64, 4.11, 9.76], [-9.63, 1.61, 9.85], [-9.61, 6.41, 10.4], [-6.79, 7.4, 11.0], [-11.0, 6.51, 11.42], [-8.21, 6.5, 11.4], [-5.93, 3.87, 11.5], [-9.7, 1.69, 11.57], [-6.89, 1.16, 11.88], [-5.61, 2.3, 12.15], [-5.61, 5.22, 12.53], [-8.42, 1.35, 12.7], [-8.42, 6.17, 13.08], [-9.7, 5.03, 13.35], [-6.89, 5.56, 13.66], [-8.74, 7.74, 13.73], [-11.01, 2.66, 13.83], [-8.2, 2.63, 13.85], [-9.59, 3.56, 14.27], [-6.78, 2.56, 14.85], [-6.78, 5.5, 15.39], [-8.42, 0.22, 15.42], [-6.89, 1.03, 15.66], [-8.2, 6.32, 15.95], [-9.58, 3.87, 15.97], [-6.78, 3.87, 15.97], [-11.01, 6.32, 15.99], [-9.7, 1.03, 16.27], [-5.61, 0.22, 16.52], [-9.59, 5.5, 16.55], [-9.59, 2.56, 17.09], [-6.78, 3.56, 17.67], [-11.01, 2.63, 18.08], [-8.2, 2.66, 18.1], [-5.93, 0.0, 18.2], [-9.7, 5.56, 18.28], [-6.89, 5.03, 18.58], [-5.61, 6.17, 18.85], [-5.61, 1.35, 19.24], [-8.42, 5.22, 19.4], [-8.42, 2.3, 19.79], [-9.7, 1.16, 20.06], [-6.86, 1.74, 20.37], [-8.71, 3.88, 20.45], [-11.01, 6.53, 20.53], [-8.2, 6.5, 20.52], [-9.59, 7.42, 20.96], [-6.79, 6.42, 21.54], [-6.81, 1.66, 22.11], [-8.41, 4.09, 22.16], [-6.92, 4.95, 22.48], [-8.25, 2.44, 22.65], [-9.62, 7.72, 22.63], [-6.81, 0.02, 22.57], [-11.02, 2.47, 22.64], [-9.68, 4.87, 23.0], [-5.71, 4.67, 23.77], [-9.64, 1.59, 23.19], [-9.66, 6.39, 23.82], [-6.78, 7.32, 24.23], [-11.05, 6.35, 24.73], [-8.31, 6.8, 24.78], [-6.15, 3.81, 25.26], [-9.7, 1.55, 24.96], [-6.85, 1.0, 25.26], [-5.76, 2.22, 24.84], [-8.49, 0.55, 25.65], [-9.85, 2.61, 45.29], [-6.98, 2.96, 45.14], [-6.73, 0.34, 44.36], [-9.97, 5.46, 44.53], [-10.92, 1.93, 44.04], [-2.92, 0.14, 44.06], [-6.07, 1.86, 44.02], [-7.08, 5.51, 44.3], [-10.4, 0.36, 43.66], [-4.53, 6.98, 42.84], [-7.45, 2.78, 42.79], [-5.67, 1.52, 42.06], [-8.65, 4.95, 41.98], [-8.64, 7.68, 41.4], [-6.28, 6.33, 41.18], [-7.11, 2.38, 40.89], [-4.77, 0.04, 40.84], [-8.01, 6.23, 40.82], [-8.85, 2.48, 40.57], [-0.9, 7.7, 40.28], [-6.44, 1.06, 39.78], [-9.38, 5.31, 39.65], [-7.68, 6.65, 38.88], [-5.0, 7.03, 38.74], [-10.42, 0.41, 38.22], [-8.16, 1.8, 37.91], [-9.09, 5.75, 37.72], [-6.71, 0.33, 37.66], [-9.9, 1.89, 37.6], [-5.21, 1.78, 37.4], [-2.9, 0.41, 37.13], [-8.39, 7.03, 36.58], [-5.71, 6.65, 36.45], [-9.62, 1.44, 35.68], [-6.95, 1.06, 35.54], [-1.2, 7.68, 35.0], [-10.12, 6.3, 34.72], [-5.43, 6.2, 34.52], [-8.63, 0.01, 34.46], [-6.24, 2.34, 34.4], [-7.17, 6.3, 34.21], [-4.9, 7.67, 33.91], [-10.33, 1.06, 33.38], [-7.66, 1.44, 33.25], [-0.34, 6.65, 32.48], [-8.9, 7.03, 32.34], [-3.06, 0.35, 31.97], [-6.35, 5.76, 31.48], [-7.4, 1.93, 31.33], [-10.55, 0.31, 31.29], [-8.08, 5.89, 31.1], [-9.16, 1.95, 30.71], [-6.9, 0.44, 30.71], [-6.67, 3.14, 30.26], [-9.44, 6.83, 29.95], [-7.69, 5.53, 29.11], [-10.89, 1.09, 29.22], [-4.8, 0.05, 29.19], [-8.19, 2.72, 27.99], [-9.22, 6.25, 28.05], [-1.22, 7.74, 28.27], [-9.82, 2.61, 28.66], [-10.98, 6.37, 27.76], [-8.75, 0.13, 27.25], [-8.53, 5.11, 26.88], [-10.87, 2.48, 27.16], [-4.24, 6.48, 45.29], [-1.37, 6.83, 45.14], [-1.12, 4.21, 44.36], [-4.36, 1.59, 44.53], [-5.31, 5.81, 44.04], [-8.53, 4.01, 44.06], [-0.46, 5.73, 44.02], [-1.47, 1.64, 44.3], [-4.78, 4.23, 43.66], [-10.14, 3.11, 42.84], [-1.83, 6.66, 42.79], [-0.06, 5.4, 42.06], [-3.04, 1.08, 41.98], [-3.03, 3.81, 41.4], [-0.67, 2.46, 41.18], [-1.5, 6.25, 40.89], [-10.39, 3.92, 40.84], [-2.4, 2.36, 40.82], [-3.24, 6.36, 40.57], [-6.52, 3.83, 40.28], [-0.83, 4.93, 39.78], [-3.76, 1.44, 39.65], [-2.06, 2.78, 38.88], [-10.62, 3.16, 38.74], [-4.8, 4.28, 38.22], [-2.55, 5.67, 37.91], [-3.48, 1.88, 37.72], [-1.09, 4.2, 37.66], [-4.29, 5.76, 37.6], [-10.83, 5.66, 37.4], [-8.52, 4.28, 37.13], [-2.77, 3.16, 36.58], [-0.1, 2.77, 36.45], [-4.01, 5.31, 35.68], [-1.33, 4.93, 35.54], [-6.82, 3.81, 35.0], [-4.51, 2.43, 34.72], [-11.04, 2.32, 34.52], [-3.02, 3.88, 34.46], [-0.63, 6.21, 34.4], [-1.56, 2.42, 34.21], [-10.51, 3.8, 33.91], [-4.72, 4.93, 33.38], [-2.05, 5.31, 33.25], [-5.96, 2.78, 32.48], [-3.28, 3.16, 32.34], [-8.69, 4.41, 31.62], [-0.81, 1.78, 31.58], [-1.75, 5.69, 31.37], [-5.0, 4.19, 31.33], [-2.55, 1.81, 31.32], [-3.48, 5.66, 30.91], [-1.16, 4.25, 30.75], [-0.98, 6.97, 30.21], [-4.06, 2.67, 30.15], [-2.31, 1.35, 29.42], [-5.16, 4.79, 29.16], [-10.14, 4.22, 29.13], [-2.64, 6.2, 28.2], [-3.83, 2.25, 28.34], [-6.62, 4.27, 27.39], [-4.42, 6.3, 28.45], [-5.48, 2.5, 27.69], [-2.96, 3.5, 27.66], [-3.13, 0.76, 27.24], [-5.5, 6.07, 27.05]], "relaxed_positions_A": [[-0.04, 0.75, 6.55], [-2.97, 2.34, 7.17], [-4.02, 1.05, 6.69], [-1.34, 1.63, 7.02], [-3.43, 3.83, 6.82], [-5.53, 6.88, 7.04], [-2.66, 6.31, 7.4], [-3.93, 7.31, 7.65], [-1.16, 6.42, 8.16], [-1.21, 1.58, 8.84], [-2.96, 4.72, 8.14], [-1.27, 4.86, 8.83], [-2.72, 2.3, 8.99], [-4.03, 7.73, 9.32], [-1.15, 7.7, 9.33], [-5.45, 2.43, 9.33], [-4.15, 4.97, 9.45], [-0.03, 4.11, 9.76], [-4.01, 1.61, 9.85], [-4.0, 6.41, 10.4], [-1.17, 7.4, 11.0], [-5.39, 6.51, 11.42], [-2.6, 6.5, 11.4], [-0.32, 3.87, 11.5], [-4.08, 1.69, 11.57], [-1.28, 1.16, 11.88], [-0.0, 2.3, 12.15], [-0.0, 5.22, 12.53], [-2.81, 1.35, 12.7], [-2.81, 6.17, 13.08], [-4.08, 5.03, 13.35], [-1.28, 5.56, 13.66], [-3.12, 7.74, 13.73], [-5.4, 2.66, 13.83], [-2.59, 2.63, 13.85], [-3.97, 3.56, 14.27], [-1.17, 2.56, 14.85], [-1.17, 5.5, 15.39], [-2.81, 0.22, 15.42], [-1.28, 1.03, 15.66], [-2.59, 6.32, 15.95], [-3.97, 3.87, 15.97], [-1.16, 3.87, 15.97], [-5.4, 6.32, 15.99], [-4.08, 1.03, 16.27], [-0.0, 0.22, 16.52], [-3.97, 5.5, 16.55], [-3.97, 2.56, 17.09], [-1.17, 3.56, 17.67], [-5.4, 2.63, 18.08], [-2.59, 2.66, 18.1], [-0.32, 0.0, 18.2], [-4.08, 5.56, 18.28], [-1.28, 5.03, 18.58], [-0.0, 6.17, 18.85], [-0.0, 1.35, 19.24], [-2.81, 5.22, 19.4], [-2.81, 2.3, 19.79], [-4.08, 1.16, 20.06], [-1.28, 1.68, 20.36], [-3.13, 3.88, 20.45], [-5.4, 6.5, 20.54], [-2.58, 6.5, 20.55], [-3.97, 7.41, 20.94], [-1.17, 6.44, 21.57], [-1.17, 1.62, 22.09], [-2.82, 4.1, 22.15], [-1.29, 4.92, 22.4], [-2.61, 2.44, 22.61], [-3.97, 7.74, 22.61], [-1.17, 0.01, 22.71], [-5.54, 2.4, 23.05], [-4.02, 4.86, 23.13], [-0.03, 4.13, 23.34], [-3.98, 1.62, 23.15], [-3.95, 6.46, 23.78], [-1.08, 7.28, 24.41], [-5.49, 6.27, 24.45], [-2.73, 6.92, 24.9], [-0.51, 3.66, 24.87], [-4.1, 1.65, 24.9], [-1.17, 0.96, 25.64], [-11.2, 2.26, 25.56], [-2.9, 0.72, 25.62], [-5.66, 0.75, 6.55], [-8.59, 2.34, 7.17], [-9.63, 1.05, 6.69], [-6.95, 1.63, 7.02], [-9.04, 3.83, 6.82], [-11.15, 6.88, 7.04], [-8.28, 6.31, 7.4], [-9.55, 7.31, 7.65], [-6.77, 6.42, 8.16], [-6.82, 1.58, 8.84], [-8.57, 4.72, 8.14], [-6.88, 4.86, 8.83], [-8.33, 2.3, 8.99], [-9.64, 7.73, 9.32], [-6.77, 7.7, 9.33], [-11.06, 2.43, 9.33], [-9.76, 4.97, 9.45], [-5.64, 4.11, 9.76], [-9.63, 1.61, 9.85], [-9.61, 6.41, 10.4], [-6.79, 7.4, 11.0], [-11.0, 6.51, 11.42], [-8.21, 6.5, 11.4], [-5.93, 3.87, 11.5], [-9.7, 1.69, 11.57], [-6.89, 1.16, 11.88], [-5.61, 2.3, 12.15], [-5.61, 5.22, 12.53], [-8.42, 1.35, 12.7], [-8.42, 6.17, 13.08], [-9.7, 5.03, 13.35], [-6.89, 5.56, 13.66], [-8.74, 7.74, 13.73], [-11.01, 2.66, 13.83], [-8.2, 2.63, 13.85], [-9.59, 3.56, 14.27], [-6.78, 2.56, 14.85], [-6.78, 5.5, 15.39], [-8.42, 0.22, 15.42], [-6.89, 1.03, 15.66], [-8.2, 6.32, 15.95], [-9.58, 3.87, 15.97], [-6.78, 3.87, 15.97], [-11.01, 6.32, 15.99], [-9.7, 1.03, 16.27], [-5.61, 0.22, 16.52], [-9.59, 5.5, 16.55], [-9.59, 2.56, 17.09], [-6.78, 3.56, 17.67], [-11.01, 2.63, 18.08], [-8.2, 2.66, 18.1], [-5.93, 0.0, 18.2], [-9.7, 5.56, 18.28], [-6.89, 5.03, 18.58], [-5.61, 6.17, 18.85], [-5.61, 1.35, 19.24], [-8.42, 5.22, 19.4], [-8.42, 2.3, 19.79], [-9.7, 1.16, 20.06], [-6.86, 1.74, 20.38], [-8.71, 3.88, 20.46], [-11.02, 6.53, 20.54], [-8.2, 6.5, 20.54], [-9.59, 7.42, 20.97], [-6.79, 6.42, 21.54], [-6.82, 1.66, 22.11], [-8.42, 4.09, 22.16], [-6.93, 4.96, 22.5], [-8.24, 2.44, 22.68], [-9.62, 7.72, 22.64], [-6.81, 0.02, 22.59], [-11.03, 2.47, 22.68], [-9.69, 4.86, 23.03], [-5.7, 4.66, 23.74], [-9.64, 1.59, 23.21], [-9.66, 6.39, 23.82], [-6.77, 7.31, 24.24], [-11.04, 6.32, 24.75], [-8.31, 6.8, 24.8], [-6.11, 3.81, 25.29], [-9.71, 1.54, 24.99], [-6.85, 1.0, 25.28], [-5.75, 2.21, 24.85], [-8.48, 0.55, 25.66], [-9.86, 2.64, 45.23], [-6.99, 2.99, 45.08], [-6.74, 0.38, 44.3], [-9.98, 5.49, 44.47], [-10.93, 1.97, 43.98], [-2.93, 0.17, 44.0], [-6.08, 1.89, 43.96], [-7.09, 5.54, 44.24], [-10.41, 0.39, 43.6], [-4.54, 7.01, 42.78], [-7.46, 2.82, 42.73], [-5.68, 1.56, 42.0], [-8.66, 4.98, 41.92], [-8.65, 7.71, 41.34], [-6.29, 6.37, 41.12], [-7.12, 2.41, 40.83], [-4.78, 0.08, 40.78], [-8.02, 6.26, 40.76], [-8.86, 2.52, 40.51], [-0.91, 7.74, 40.22], [-6.45, 1.09, 39.72], [-9.39, 5.35, 39.59], [-7.69, 6.68, 38.82], [-5.01, 7.06, 38.68], [-10.43, 0.44, 38.16], [-8.17, 1.83, 37.85], [-9.1, 5.78, 37.66], [-6.72, 0.36, 37.6], [-9.91, 1.92, 37.54], [-5.22, 1.82, 37.34], [-2.91, 0.44, 37.07], [-8.39, 7.06, 36.52], [-5.72, 6.68, 36.38], [-9.63, 1.47, 35.62], [-6.96, 1.09, 35.48], [-1.21, 7.72, 34.94], [-10.13, 6.33, 34.66], [-5.44, 6.23, 34.46], [-8.64, 0.05, 34.4], [-6.25, 2.37, 34.34], [-7.18, 6.33, 34.15], [-4.91, 7.71, 33.85], [-10.34, 1.09, 33.32], [-7.67, 1.47, 33.19], [-0.35, 6.68, 32.42], [-8.91, 7.06, 32.28], [-3.04, 0.35, 31.93], [-6.33, 5.78, 31.42], [-7.42, 1.97, 31.26], [-10.56, 0.34, 31.19], [-8.07, 5.9, 31.05], [-9.19, 1.98, 30.64], [-6.92, 0.47, 30.66], [-6.66, 3.15, 30.19], [-9.45, 6.83, 29.93], [-7.69, 5.54, 29.12], [-10.91, 1.08, 29.16], [-4.78, 0.03, 29.22], [-8.2, 2.73, 27.96], [-9.23, 6.23, 28.03], [-1.2, 7.76, 28.15], [-9.81, 2.64, 28.65], [-10.99, 6.35, 27.75], [-8.76, 0.11, 27.27], [-8.5, 5.12, 26.86], [-10.86, 2.58, 27.17], [-4.25, 6.51, 45.23], [-1.38, 6.86, 45.08], [-1.13, 4.25, 44.3], [-4.37, 1.62, 44.47], [-5.32, 5.84, 43.98], [-8.54, 4.04, 44.0], [-0.47, 5.77, 43.96], [-1.48, 1.67, 44.24], [-4.79, 4.26, 43.6], [-10.15, 3.14, 42.78], [-1.84, 6.69, 42.73], [-0.07, 5.43, 42.0], [-3.05, 1.11, 41.92], [-3.04, 3.84, 41.34], [-0.68, 2.5, 41.12], [-1.51, 6.29, 40.83], [-10.39, 3.95, 40.78], [-2.41, 2.39, 40.76], [-3.25, 6.39, 40.51], [-6.53, 3.87, 40.22], [-0.84, 4.96, 39.72], [-3.77, 1.47, 39.59], [-2.07, 2.81, 38.82], [-10.63, 3.19, 38.68], [-4.81, 4.31, 38.16], [-2.56, 5.7, 37.85], [-3.49, 1.91, 37.66], [-1.1, 4.23, 37.6], [-4.3, 5.79, 37.54], [-10.84, 5.69, 37.34], [-8.52, 4.31, 37.07], [-2.78, 3.19, 36.52], [-0.11, 2.81, 36.38], [-4.02, 5.34, 35.62], [-1.34, 4.96, 35.48], [-6.83, 3.84, 34.94], [-4.52, 2.46, 34.66], [-11.05, 2.36, 34.46], [-3.03, 3.92, 34.4], [-0.64, 6.25, 34.34], [-1.57, 2.46, 34.15], [-10.52, 3.83, 33.85], [-4.73, 4.96, 33.32], [-2.06, 5.35, 33.19], [-5.97, 2.81, 32.42], [-3.29, 3.19, 32.28], [-8.64, 4.41, 31.62], [-0.81, 1.82, 31.52], [-1.74, 5.73, 31.29], [-4.98, 4.22, 31.23], [-2.56, 1.82, 31.25], [-3.49, 5.69, 30.8], [-1.17, 4.26, 30.7], [-0.97, 6.98, 30.15], [-4.09, 2.62, 30.13], [-2.3, 1.34, 29.37], [-5.14, 4.75, 29.11], [-10.11, 4.25, 29.15], [-2.59, 6.18, 28.21], [-3.88, 2.18, 28.3], [-6.58, 4.28, 27.32], [-4.36, 6.29, 28.47], [-5.54, 2.45, 27.68], [-3.01, 3.42, 27.6], [-3.24, 0.66, 27.24], [-5.43, 6.07, 27.05]], "largest_force_eV_per_A": 0.067}, "notes_on_the_results": {"warnings": ["Alone, the slab of Si₃N₄ has states deep in its gap, as a face that isn't fully reconstructed does. Its bare levels, the dipole and the work may therefore be far from a real surface's, and so may the line-up where the crystals hardly bond.", "The joined cell has next to no gap in r²SCAN, so the offsets depend on how the states there are filled.", "The joined cell has rearranged, moving an atom of O in ZrMo₂O₈ by 1.4 Å, and another search could end elsewhere.", "The crystals have begun to react or mix, and the values include that. These atoms have lost at least half of their shortest bonds to their own crystal, and are bonded to the other: 1 O of ZrMo₂O₈ (from Zr to Si)."]}, "run_times": ["structure search with the learned potential PET-MAD and D3 (300 atoms): 1,796 s on 16 vCPUs (AMD EPYC).", "r²SCAN+rVV10 potentials and edges of a bulk crystal in our DFT code, 2 runs (22 to 28 atoms): 8 to 9 s each on 16 vCPUs (AMD EPYC).", "HSE06 band edges of a bulk crystal in our DFT code (28 atoms): 12 s on 16 vCPUs (AMD EPYC).", "HSE06 band edges of a bulk crystal in our DFT code (22 atoms): 20 s on 60 vCPUs (AMD EPYC).", "r²SCAN+rVV10 relaxation of a slab in our DFT code, 5 runs (132 to 300 atoms): 60 to 1,740 s each on 16 vCPUs (AMD EPYC, Intel Xeon).", "r²SCAN+rVV10 single point of a slab in our DFT code, 5 runs (132 to 300 atoms): 55 to 762 s each on 16 vCPUs (AMD EPYC, Intel Xeon)."]}